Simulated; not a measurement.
{"material": "CaCu2Si2", "structure_type": "space group I4/mmm", "space_group": "I4/mmm (139)", "method": "Plane-wave PAW DFT, on a perfect, fully ordered crystal. r²SCAN, PBEsol and RPBE each relaxed it at 0 K within its space group, and searched its primitive cell for a lower electronic or magnetic state. Each keeps its own lattice. The main method is r²SCAN, whose lattice and moments any further method takes, with no such search. Spin–orbit coupling is left out unless it's named. The values are thermal means at 295 K over the interpolated bands' Fermi surface, of both spins. ρλ is the resistivity times the mean free path if every state has the same path, and at equal specularity and reflection a lower one usually means that walls and grain boundaries cost less. Its mean is that of the mean conductivity. The ballistic conductance is per area of the named plane. Sheets are counted in the double-zone scheme where the space group sticks bands together. A separate HSE06 run did search for a lower state, and the doubts give its result. These values have no lab check of their own.", "conventional_cell_by_method": {"r²SCAN": {"a_A": 4.0353, "c_A": 9.8507}, "PBEsol": {"a_A": 4.0058, "c_A": 9.8046}, "RPBE": {"a_A": 4.1095, "c_A": 9.9974}}, "primitive_cell_in_r²SCAN": {"vectors_A": [[-2.0176, 2.0176, 4.9253], [2.0176, -2.0176, 4.9253], [2.0176, 2.0176, -4.9253]], "fractional_sites": [["Ca", 0.0, 0.0, 0.0], ["Cu", 0.75, 0.25, 0.5], ["Cu", 0.25, 0.75, 0.5], ["Si", 0.3797, 0.3797, 0.0], ["Si", 0.6203, 0.6203, 0.0]]}, "by_method": {"r²SCAN": {"rho_lambda_1e-16_ohm_m2": {"along a": 14.0, "along c": 9.88, "mean": 12.3}, "ballistic_conductance_1e15_S_m2": {"(001)": 0.677, "(100)": 0.562, "(110)": 0.555, "(101)": 0.591, "(111)": 0.569, "mean over all planes": 0.61}, "area_of_both_spins_per_A2": 24.8, "mean_speed_1e5_m_s": 8.81, "states_per_eV_and_atom": 0.287}, "PBEsol": {"rho_lambda_1e-16_ohm_m2": {"along a": 13.8, "along c": 9.53, "mean": 12.0}, "ballistic_conductance_1e15_S_m2": {"(001)": 0.699, "(100)": 0.569, "(110)": 0.565, "(101)": 0.602, "(111)": 0.58, "mean over all planes": 0.623}, "area_of_both_spins_per_A2": 25.4, "mean_speed_1e5_m_s": 8.53, "states_per_eV_and_atom": 0.298}, "RPBE": {"rho_lambda_1e-16_ohm_m2": {"along a": 14.6, "along c": 9.96, "mean": 12.7}, "ballistic_conductance_1e15_S_m2": {"(001)": 0.671, "(100)": 0.54, "(110)": 0.537, "(101)": 0.571, "(111)": 0.551, "mean over all planes": 0.593}, "area_of_both_spins_per_A2": 24.2, "mean_speed_1e5_m_s": 8.3, "states_per_eV_and_atom": 0.311}, "r²SCAN with spin–orbit coupling": {"rho_lambda_1e-16_ohm_m2": {"along a": 14.0, "along c": 9.87, "mean": 12.3}, "ballistic_conductance_1e15_S_m2": {"(001)": 0.677, "(100)": 0.562, "(110)": 0.555, "(101)": 0.59, "(111)": 0.569, "mean over all planes": 0.609}, "area_of_both_spins_per_A2": 24.8, "mean_speed_1e5_m_s": 8.8, "states_per_eV_and_atom": 0.287}, "LAK": {"rho_lambda_1e-16_ohm_m2": {"along a": 14.1, "along c": 10.1, "mean": 12.4}, "ballistic_conductance_1e15_S_m2": {"(001)": 0.665, "(100)": 0.559, "(110)": 0.551, "(101)": 0.586, "(111)": 0.565, "mean over all planes": 0.603}, "area_of_both_spins_per_A2": 24.6, "mean_speed_1e5_m_s": 8.72, "states_per_eV_and_atom": 0.288}, "TASK": {"rho_lambda_1e-16_ohm_m2": {"along a": 14.0, "along c": 10.1, "mean": 12.4}, "ballistic_conductance_1e15_S_m2": {"(001)": 0.666, "(100)": 0.562, "(110)": 0.552, "(101)": 0.588, "(111)": 0.565, "mean over all planes": 0.604}, "area_of_both_spins_per_A2": 24.6, "mean_speed_1e5_m_s": 9.31, "states_per_eV_and_atom": 0.27}, "HSE06": {"rho_lambda_1e-16_ohm_m2": {"along a": 14.1, "along c": 10.0, "mean": 12.4}, "ballistic_conductance_1e15_S_m2": {"(001)": 0.672, "(100)": 0.559, "(110)": 0.554, "(101)": 0.586, "(111)": 0.568, "mean over all planes": 0.605}, "area_of_both_spins_per_A2": 24.7, "mean_speed_1e5_m_s": 10.1, "states_per_eV_and_atom": 0.248}}, "mean_rho_lambda": {"range_across_methods_as_percent_of_their_mean": 5.1, "over_copper's_in_the_same_functional": {"r²SCAN": 1.87, "PBEsol": 1.84, "RPBE": 1.83, "r²SCAN with spin–orbit coupling": 1.87, "LAK": 1.89, "TASK": 1.89, "HSE06": 1.88}}, "sheets_in_r²SCAN_at_0_K_with_at_least_1_percent_of_the_area": [{"copies": 1, "form": "open", "percent_of_the_area": 50.0, "mean_speed_1e5_m_s": 8.97}, {"copies": 1, "form": "open", "percent_of_the_area": 40.0, "mean_speed_1e5_m_s": 9.07}, {"copies": 1, "form": "closed, around holes", "percent_of_the_area": 9.0, "mean_speed_1e5_m_s": 6.88}], "percent_of_the_projected_states_within_0.1_eV_of_the_Fermi_level_in_r²SCAN": {"Ca s": 3, "Ca p": 1, "Ca d": 8, "Cu s": 2, "Cu p": 7, "Cu d": 18, "Si s": 5, "Si p": 56, "Si d": 1}, "notes_on_the_results": {"doubts": ["In HSE06 the program warned of a possible lower state, with a gap or unpaired spins, though true metals can get that warning too. A search of the primitive cell found none."]}, "run_times": ["r²SCAN relaxation of the crystal, with a search for lower electronic states, in the DFT code (5 atoms): 598 s on 32 vCPUs (Intel Xeon).", "PBEsol relaxation of the crystal, with a search for lower electronic states, in the DFT code (5 atoms): 253 s on 32 vCPUs (Intel Xeon).", "RPBE relaxation of the crystal, with a search for lower electronic states, in the DFT code (5 atoms): 472 s on 32 vCPUs (Intel Xeon).", "r²SCAN Fermi surface, in the DFT code (5 atoms): 43 s on 16 vCPUs (Intel Xeon Platinum 8488C).", "PBEsol Fermi surface, in the DFT code (5 atoms): 17 s on 16 vCPUs (Intel Xeon 6975P-C).", "RPBE Fermi surface, in the DFT code (5 atoms): 25 s on 16 vCPUs (AMD EPYC 9755).", "r²SCAN with spin–orbit coupling Fermi surface, in the DFT code (5 atoms): 55 s on 16 vCPUs (Intel Xeon 6975P-C).", "LAK Fermi surface, in the DFT code (5 atoms): 35 s on 16 vCPUs (AMD EPYC 9755).", "TASK Fermi surface, in the DFT code (5 atoms): 29 s on 16 vCPUs (Intel Xeon 6975P-C).", "HSE06 Fermi surface, in the DFT code (5 atoms): 69 s on 16 vCPUs (Intel Xeon 6975P-C).", "HSE06 Fermi surface after a search for lower electronic states, in the DFT code (5 atoms): 385 s on 16 vCPUs (AMD EPYC 9755)."]}